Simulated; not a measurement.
{"film": "amorphous In–Ga–Zn oxide (In:Ga:Zn = 3:1:2)", "defect": "one H in an oxygen vacancy", "series": "Single H atoms in oxygen vacancies in amorphous In–Ga–Zn oxide (In:Ga:Zn = 3:1:2), from site to site", "method": "Plane-wave PAW DFT in our DFT code, at the one k-point (¼, ¼, ¼) and at the film's own fixed lattice. r²SCAN found the structures, with the middle of a smooth cutoff at 330 eV in the searches and then at 540 eV. HSE06, DD-PBE0 and HISS are single points at those structures, at 510 eV. DD-PBE0 has 1/ε∞ = 0.26 of exact exchange, by the film's calculated ε∞, and HISS is a double range-separated hybrid. An even number of electrons was relaxed without spin, and then tested for a lower magnetic state in r²SCAN, but in the hybrids only at saddles with a narrow gap. \"HSE06, relaxed\" is no single point, but has each structure converged again in HSE06. At each charge DFT relaxed starting structures about the site, and for a full shell that stayed there a learned potential proposed more. The lowest form at the site was taken, which needn't be the lowest in the cell. Where hops were searched, it then settled, step by step, into any lower minimum that it reaches with its electrons kept, either over less than 0.2 eV or, if that minimum is no hop away, by a way no higher than its lowest hop. Values are for the settled form unless they say otherwise. Only forms with the H on metal were searched, and a hydroxyl beside trapped electrons may lie lower. Further electrons count as the defect's if a metal within 4.2 Å of the H has a good share of them, so their trap may be a new bond beside it. Some starts at −1 moved metals or an O by 1 to 3 Å to make room for one, and how fast such a form arises is unknown. The learned potential followed up only the first round of those starts, and only where that gave a new or lower form. A hop moves an O or H by over 1.5 Å to another site, or changes what an H is bonded to. It keeps any trapped electrons at every minimum and saddle on its way, and in r²SCAN has a barrier back of at least 0.15 eV. Its barrier is r²SCAN's highest saddle over the start, with no zero-point energy or correction for images. Where it has several, those within 0.1 eV of that one were tested too, and some lower ones, as where its prefactor is large. Its rate adds the waiting time over any of them that lengthens the wait by a quarter or more in some method. An untested one may still be the slowest. A rate is along that one way, and counts no time in any minimum but the start. A hop's end may fall further. A single hop may be undone, so these aren't the activation energies of diffusion. Climbing-image nudged elastic bands (NEBs) ran towards the likeliest neighbouring minima. A saddle was sought at each hump, and any that converged was relaxed down both sides, until saddles, or NEBs with no hump, joined the two ends, or a few rounds had run. The lowest hops found are given, with each sort of end in turn. Rates are from harmonic transition-state theory with quantum modes and no thermal expansion, times Skodje and Truhlar's tunnelling factor for a parabolic barrier. A prefactor is one saddle's rate divided by exp(−barrier/kT), so it includes the zero-point energy, which the barrier leaves out. Every method's rate has r²SCAN's prefactor, in which any other mode within 15 cm⁻¹ of zero counts as 15. The modes are the whole cell's, at the lower cutoff. Structures and charges are r²SCAN's. In, Ga and Zn count as bonded to O within 2.65, 2.35 and 2.5 Å, and to H within 2.45, 2.2 and 2.25. A bond to O is broken or made if it passes that by 0.15 Å on both sides. Coordinates are in Å from the O, the vacant site, the H or the middle of two H.", "film's_making": "The film is modelled by 7 cubic, periodic and stoichiometric cells of 168 atoms, with no surface and no hydrogen of their own. A learned potential cooled each from a melt, at 10 K/ps from 1,900 to 700 K, at no pressure. 1 more of this film's cells was dropped for beginning to crystallise. r²SCAN relaxed the cells to zero pressure, though a cube keeps a shear stress of about 1 GPa, and aged them: it put a vacancy (neutral, and +2) or a proton at each O, or a hydride beside each metal atom, relaxed, undid that and relaxed again, and kept any form that was over 0.04 eV lower with no O–O or metal–metal bond. A wider search can still find lower ones. A sputtered or ALD film isn't made so, and its structure may differ.", "known_errors": "At 34 sites r²SCAN's search was repeated with twice the effort and another seed. Of their 50 lowest barriers, 37 stayed within 0.05 eV. The rest moved by a median of 24%, and three several-fold, mostly as the defect began in another form. At the full cutoff and with opposite finite differences, 12 hops' r²SCAN prefactors moved by 0.08 of a decade (root mean square; 20%), but the harmonic approximation itself wasn't tested. Converged again in cells eight times as large, in r²SCAN at the lower cutoff, 61 barriers moved by 0.10 eV (root mean square; 12% of their mean), and most where the defect rearranges the film widely. Nine more had saddles whose filled level lay over r²SCAN's conduction edge or within 0.3 eV of it, and at least four of those ionised. Even with their electrons kept at the defect, the nine fell by 25% on average (17% in HSE06 at those structures), and two by over 75%. At the same structures, 31 r²SCAN barriers differed in VASP by 0.05 eV (root mean square; 6%). Against the RPA at the same structures, 36 barriers of defects with H were on average 12% lower in r²SCAN, and 7 to 8% in HSE06 and DD-PBE0, while HISS's scattered by 12%. For 24 of bare vacancies, the root mean square difference was 5% in HSE06 and DD-PBE0, 10% in r²SCAN and 14% in HISS.", "lab_check": "We found no measured barrier or rate that is known to be this defect's, so these values are unchecked. Models of films' anneals and transistors' drift that were built on like calculations have missed their tests against measurements.", "cell": {"atoms": "In36 Ga12 Zn24 O96", "side_Å": 12.87, "film's_density_g/cm³": 6.19}, "site": "cell 2, site 145 (In2Ga), an O that was chosen at random, apart from its cell's others", "charges": [{"charge": "+1", "start": {"vacant_O_site_in_the_perfect_film": {"its_metals_(and_how_many_O_each_has)": "Ga at 1.90 Å (5 O), In at 2.04 Å (5 O), In at 2.20 Å (6 O)", "Bader_charge_e": -1.31, "electron's_potential_energy_over_the_mean_at_O_eV": 0.29}, "hydrogen_is": "H on metal", "hydrogen": [{"nearest_O_Å": 2.518, "its_metals": "In at 1.78 Å (4 O), In at 2.29 Å (5 O)", "Bader_charge_e": -0.43}]}, "search": "36 relaxations at neighbouring places, 25 NEBs and 24 saddles", "ionising": "It can give electrons to the conduction band, as it becomes a hydroxyl. In r²SCAN the lowest such way found has its top 1.66 eV over the start. That is only an upper bound, and has no rate, since the band lies well over its true edge at this k-point.", "hops": [{"hop": "from H on metal to a hydroxyl", "saddles_on_the_way": 1, "H_moves_Å": [0.91], "film's_change": {"furthest_move": "O by 0.69 Å", "move_over_0.5_Å": "1 O and 1 Zn", "bonds_made": "1 Zn–O"}, "saddle": {"its_unstable_mode_moves_most": "H", "hydrogen": [{"nearest_O_Å": 1.362, "next_O_Å": 2.87, "between_those_O_Å": 2.49, "nearest_O's_metals": "Ga at 1.95 Å (5 O), Ga at 2.08 Å (5 O), In at 2.14 Å (5 O)", "its_metals": "In at 1.97 Å (4 O)", "Bader_charge_e": 0.06}], "atoms_within_3.5_Å_of_the_moving_H_xyz": "H 0.00 0.00 0.00; O 0.40 1.17 0.57; In -0.40 -1.64 -1.01; Ga -0.18 2.18 -1.00; In 1.58 -0.02 1.90; Ga -1.12 1.80 1.84; O -1.83 2.20 0.17; O -0.31 0.49 2.97; O 3.20 -0.32 0.31; O 1.65 2.30 -1.61; O -1.23 1.84 -2.48; O 1.48 -2.48 -1.94; O -2.30 -1.59 -2.09; O -0.47 -3.44 0.44", "imaginary_wavenumber_cm⁻¹": 1134}, "end": {"hydrogen_is": "a hydroxyl", "hydrogen": [{"nearest_O_Å": 1.007, "next_O_Å": 2.63, "between_those_O_Å": 2.51, "nearest_O's_metals": "Ga at 2.00 Å (5 O), In at 2.18 Å (5 O), Ga at 2.30 Å (5 O)", "Bader_charge_e": 0.46}], "trapped_electrons": {"of_the_highest_filled_level": "In with 3 O has 25% (and gains 0.88 e)"}}, "end_over_the_start_eV": {"r²SCAN": 0.53, "HSE06": 0.47, "DD-PBE0": 0.5, "HISS": 0.66, "HSE06, relaxed": 0.46}, "barrier_eV": {"r²SCAN": 0.87, "HSE06": 0.88, "DD-PBE0": 0.9, "HISS": 1.07, "HSE06, relaxed": 0.88}, "barrier's_range_across_methods": {"eV": 0.2, "percent_of_their_mean": 22}, "zero-point_change_eV": -0.05, "rates": {"100 °C": {"prefactor_THz": 67.0, "log10_of_the_rate_per_second": {"r²SCAN": 2.1, "HSE06": 2.0, "DD-PBE0": 1.7, "HISS": -0.7, "HSE06, relaxed": 2.0}, "range_in_decades": 2.7, "H's_rate_over_D's": 2.9}, "250 °C": {"prefactor_THz": 29.0, "log10_of_the_rate_per_second": {"r²SCAN": 5.1, "HSE06": 5.0, "DD-PBE0": 4.8, "HISS": 3.1, "HSE06, relaxed": 5.0}, "range_in_decades": 2.0, "H's_rate_over_D's": 2.0}, "400 °C": {"prefactor_THz": 21.0, "log10_of_the_rate_per_second": {"r²SCAN": 6.8, "HSE06": 6.8, "DD-PBE0": 6.6, "HISS": 5.3, "HSE06, relaxed": 6.7}, "range_in_decades": 1.5, "H's_rate_over_D's": 1.7}}}, {"hop": "from H on metal to a hydroxyl", "saddles_on_the_way": 1, "H_moves_Å": [2.28], "film's_change": {"furthest_move": "In by 0.84 Å", "move_over_0.5_Å": "1 In and 1 O", "bonds_broken": "1 In–O", "bonds_made": "1 Zn–O"}, "saddle": {"its_unstable_mode_moves_most": "H", "hydrogen": [{"nearest_O_Å": 1.687, "its_metals": "In at 1.75 Å (3 O)", "Bader_charge_e": -0.05}], "atoms_within_3.5_Å_of_the_moving_H_xyz": "H 0.00 0.00 0.00; O -0.10 -1.56 0.62; In 0.09 0.64 -1.63; O 2.06 -0.31 -2.18; In 0.95 -1.62 2.38; Ga 0.49 -2.99 -0.38; O -1.89 0.61 -2.50; O 2.28 0.15 2.30; In 2.09 2.11 1.67", "imaginary_wavenumber_cm⁻¹": 735}, "end": {"hydrogen_is": "a hydroxyl", "hydrogen": [{"nearest_O_Å": 0.977, "next_O_Å": 3.01, "between_those_O_Å": 3.29, "nearest_O's_metals": "Ga at 1.92 Å (4 O), In at 2.15 Å (5 O)", "Bader_charge_e": 0.54}], "trapped_electrons": {"of_the_highest_filled_level": "In with 3 O has 33% (and gains 1.06 e)"}}, "end_over_the_start_eV": {"r²SCAN": -0.25, "HSE06": -0.34, "DD-PBE0": -0.33, "HISS": -0.22, "HSE06, relaxed": -0.33}, "barrier_eV": {"r²SCAN": 0.89, "HSE06": 0.83, "DD-PBE0": 0.84, "HISS": 0.89, "HSE06, relaxed": 0.83}, "barrier's_range_across_methods": {"eV": 0.06, "percent_of_their_mean": 7}, "zero-point_change_eV": 0.0, "rates": {"100 °C": {"prefactor_THz": 1.6, "log10_of_the_rate_per_second": {"r²SCAN": 0.1, "HSE06": 1.0, "DD-PBE0": 0.9, "HISS": 0.2, "HSE06, relaxed": 1.0}, "range_in_decades": 0.9, "H's_rate_over_D's": 1.8}, "250 °C": {"prefactor_THz": 1.3, "log10_of_the_rate_per_second": {"r²SCAN": 3.5, "HSE06": 4.1, "DD-PBE0": 4.1, "HISS": 3.6, "HSE06, relaxed": 4.1}, "range_in_decades": 0.6, "H's_rate_over_D's": 1.6}, "400 °C": {"prefactor_THz": 1.2, "log10_of_the_rate_per_second": {"r²SCAN": 5.4, "HSE06": 5.9, "DD-PBE0": 5.8, "HISS": 5.4, "HSE06, relaxed": 5.9}, "range_in_decades": 0.5, "H's_rate_over_D's": 1.5}}}, {"hop": "H moves among the metals", "saddles_on_the_way": 1, "H_moves_Å": [2.51], "film's_change": {"furthest_move": "O by 1.84 Å", "move_over_0.5_Å": "1 O, 1 Ga and 1 In", "bonds_broken": "1 Ga–O", "bonds_made": "2 In–O"}, "saddle": {"its_unstable_mode_moves_most": "Ga", "hydrogen": [{"nearest_O_Å": 2.606, "its_metals": "Ga at 1.93 Å (4 O), In at 1.94 Å (4 O)", "Bader_charge_e": -0.46}], "atoms_within_3.5_Å_of_the_moving_H_xyz": "H 0.00 0.00 0.00; Ga -0.04 1.70 0.93; In 0.72 -1.04 -1.48; O 1.73 1.95 0.12; O -0.67 2.62 -0.53; O 0.89 1.02 2.42; O 0.78 -2.73 -0.11; O 1.30 0.74 -2.68; O -0.87 -1.08 -2.81; Zn -0.12 -0.54 3.11; In 2.80 0.64 1.35; Ga 1.19 2.59 -1.58; O -1.83 -1.15 2.50; O -3.18 0.94 -0.03", "imaginary_wavenumber_cm⁻¹": 65}, "end": {"hydrogen_is": "H on metal", "hydrogen": [{"nearest_O_Å": 2.446, "its_metals": "Ga at 1.53 Å (3 O)", "Bader_charge_e": -0.34}]}, "end_over_the_start_eV": {"r²SCAN": 0.33, "HSE06": 0.42, "DD-PBE0": 0.43, "HISS": 0.55, "HSE06, relaxed": 0.44}, "barrier_eV": {"r²SCAN": 1.03, "HSE06": 1.13, "DD-PBE0": 1.16, "HISS": 1.37, "HSE06, relaxed": 1.14}, "barrier's_range_across_methods": {"eV": 0.34, "percent_of_their_mean": 29}, "zero-point_change_eV": -0.06, "rates": {"100 °C": {"prefactor_THz": 8.0, "log10_of_the_rate_per_second": {"r²SCAN": -1.0, "HSE06": -2.4, "DD-PBE0": -2.7, "HISS": -5.6, "HSE06, relaxed": -2.4}, "range_in_decades": 4.6, "H's_rate_over_D's": 1.1}, "250 °C": {"prefactor_THz": 5.6, "log10_of_the_rate_per_second": {"r²SCAN": 2.8, "HSE06": 1.8, "DD-PBE0": 1.6, "HISS": -0.4, "HSE06, relaxed": 1.8}, "range_in_decades": 3.3, "H's_rate_over_D's": 1.1}, "400 °C": {"prefactor_THz": 4.8, "log10_of_the_rate_per_second": {"r²SCAN": 5.0, "HSE06": 4.2, "DD-PBE0": 4.0, "HISS": 2.4, "HSE06, relaxed": 4.2}, "range_in_decades": 2.5, "H's_rate_over_D's": 1.1}}}]}], "note_on_the_runs": "A run of rough relaxations has up to four, with the time of all and the steps of the longest.", "run_times": ["rough r²SCAN relaxations of a search, in our DFT code, 9 runs (168 atoms): 360 to 514 s each on 8 vCPUs (AMD EPYC).", "rough r²SCAN bands, with their saddles and descents, in our DFT code, 25 runs (168 atoms): 140 to 2,079 s each on 8 vCPUs (AMD EPYC).", "r²SCAN saddle search and single point, in our DFT code, 4 runs (168 atoms): 236 to 304 s each on 8 vCPUs (AMD EPYC).", "single points in HSE06, DD-PBE0, HISS, with the search for lower states, in our DFT code, 6 runs (168 atoms): 38 to 49 s each on one H200.", "HSE06 saddle search and single point, in our DFT code, 3 runs (168 atoms): 33 to 38 s each on one H200.", "r²SCAN relaxation and single point, in our DFT code, 3 runs (168 atoms): 243 to 351 s each on 8 vCPUs (AMD EPYC).", "HSE06 relaxation and single point, in our DFT code, 3 runs (168 atoms): 23 to 32 s each on one H200.", "the whole cell's rough r²SCAN force constants, by finite differences, in our DFT code, 4 runs (168 atoms): 182 to 198 s each on one H200."]}